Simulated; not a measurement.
{"series": "Slip in hcp Ti", "what_changes": "the fault or slip", "about": "These values are gathered from the members' own records, and the series may have further members that aren't given here. A pair of members is compared in the methods that have both. The methods disagree on it if two put it in opposite orders, each by more than any stated margin, and it's otherwise too close to tell if one is within that margin. Signs are counted likewise. A percentage is null where the mean size is within the margin. Agreement between methods doesn't show that they're right.", "quantities": [{"quantity": "the highest energy on the straight path, in mJ/m²", "methods_and_checks": ["r²SCAN relaxed a member in the DFT code, with plane waves and PAW, and any other functional is a single point on that structure, scaled to its own volume but for HSE06 and TASK. The energy of slip hasn't been checked against measurements."], "members": [{"member": "slip by 1/3[-1 -1 2 3] on (1 1 -2 2)", "note": "r²SCAN gave atoms moments of up to 0.74 μB, though the host isn't a magnet. It tends to overstate metals' magnetism.", "r2SCAN": 1205.0, "PBEsol": 1147.0, "RPBE": 1082.0, "LDA": 1122.0}, {"member": "slip by 1/3[-1 2 -1 0] on (1 0 -1 0)", "note": "r²SCAN gave atoms moments of up to 0.46 μB, though the host isn't a magnet. It tends to overstate metals' magnetism.", "r2SCAN": 294.0, "PBEsol": 270.0, "RPBE": 293.0, "LDA": 234.0}, {"member": "slip by 1/3[-1 2 -1 0] on (1 0 -1 1)", "note": "r²SCAN gave atoms moments of up to 0.61 μB, though the host isn't a magnet. It tends to overstate metals' magnetism.", "r2SCAN": 872.0, "PBEsol": 800.0, "RPBE": 772.0, "LDA": 771.0}, {"member": "slip by 1/3[1 -1 0 0] on (0 0 0 1)", "note": "r²SCAN gave atoms moments of up to 0.56 μB, though the host isn't a magnet. It tends to overstate metals' magnetism.", "r2SCAN": 462.0, "PBEsol": 408.0, "RPBE": 393.0, "LDA": 397.0}, {"member": "slip by 1/3[2 -1 -1 0] on (0 0 0 1)", "note": "r²SCAN gave atoms moments of up to 0.52 μB, though the host isn't a magnet. It tends to overstate metals' magnetism. The free path has a cusp or a jump between two of its points, so its true top may lie between them.", "r2SCAN": 508.0, "PBEsol": 480.0, "RPBE": 470.0, "LDA": 467.0}], "agreement": {"margin": 5.0, "all methods": {"on_each_member's_sign": {"agree": 5, "disagree": 0}, "on_each_pair's_order": {"agree": 10, "disagree": 0}}, "PBEsol against r2SCAN": {"on_each_member's_sign": {"agree": 5, "disagree": 0}, "on_each_pair's_order": {"agree": 10, "disagree": 0}, "mean_difference": -47.2, "mean_absolute_difference_as_percent_of_the_mean_size": 7.1, "mean_absolute_difference_in_changes_between_members_as_percent_of_their_mean_size": 5.6}, "RPBE against r2SCAN": {"on_each_member's_sign": {"agree": 5, "disagree": 0}, "on_each_pair's_order": {"agree": 10, "disagree": 0}, "mean_difference": -66.2, "mean_absolute_difference_as_percent_of_the_mean_size": 9.9, "mean_absolute_difference_in_changes_between_members_as_percent_of_their_mean_size": 13.7}, "LDA against r2SCAN": {"on_each_member's_sign": {"agree": 5, "disagree": 0}, "on_each_pair's_order": {"agree": 10, "disagree": 0}, "mean_difference": -70.0, "mean_absolute_difference_as_percent_of_the_mean_size": 10.5, "mean_absolute_difference_in_changes_between_members_as_percent_of_their_mean_size": 6.4}}}, {"quantity": "the highest energy on the path that relaxes sideways, in mJ/m²", "methods_and_checks": ["r²SCAN relaxed a member in the DFT code, with plane waves and PAW, and any other functional is a single point on that structure, scaled to its own volume but for HSE06 and TASK. The energy of slip hasn't been checked against measurements."], "members": [{"member": "slip by 1/3[-1 -1 2 3] on (1 1 -2 2)", "note": "r²SCAN gave atoms moments of up to 0.74 μB, though the host isn't a magnet. It tends to overstate metals' magnetism.", "r2SCAN": 875.0, "PBEsol": 830.0, "RPBE": 793.0, "LDA": 803.0}, {"member": "slip by 1/3[2 -1 -1 0] on (0 0 0 1)", "note": "r²SCAN gave atoms moments of up to 0.52 μB, though the host isn't a magnet. It tends to overstate metals' magnetism. The free path has a cusp or a jump between two of its points, so its true top may lie between them.", "r2SCAN": 449.0, "PBEsol": 403.0, "RPBE": 387.0, "LDA": 396.0}], "agreement": {"margin": 5.0, "all methods": {"on_each_member's_sign": {"agree": 2, "disagree": 0}, "on_each_pair's_order": {"agree": 1, "disagree": 0}}, "PBEsol against r2SCAN": {"on_each_member's_sign": {"agree": 2, "disagree": 0}, "on_each_pair's_order": {"agree": 1, "disagree": 0}, "mean_difference": -45.5, "mean_absolute_difference_as_percent_of_the_mean_size": 6.9, "mean_absolute_difference_in_changes_between_members_as_percent_of_their_mean_size": 0.2}, "RPBE against r2SCAN": {"on_each_member's_sign": {"agree": 2, "disagree": 0}, "on_each_pair's_order": {"agree": 1, "disagree": 0}, "mean_difference": -72.0, "mean_absolute_difference_as_percent_of_the_mean_size": 10.9, "mean_absolute_difference_in_changes_between_members_as_percent_of_their_mean_size": 4.7}, "LDA against r2SCAN": {"on_each_member's_sign": {"agree": 2, "disagree": 0}, "on_each_pair's_order": {"agree": 1, "disagree": 0}, "mean_difference": -62.5, "mean_absolute_difference_as_percent_of_the_mean_size": 9.4, "mean_absolute_difference_in_changes_between_members_as_percent_of_their_mean_size": 4.5}}}]}